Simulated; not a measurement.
{"material": "Fm-3m MgO(100) on Fd-3m Ge(100)", "family": "junctions of semiconductors and insulators", "design": {"substrate": "Ge", "film": "MgO", "fit": 1}, "method": "One abrupt interface between two stoichiometric slabs in vacuum, at 0 K, with the film strained to the substrate. Indices are on the axes of each space group's standard setting. Each crystal was relaxed beforehand in r²SCAN+rVV10 in VASP. The learned potential PET-MAD ranked its faces and endings, and with D3 chose the arrangement, and but for magnetic metals and some other magnets set the film's thinning and inner displacements and each slab's far face, which DFT holds as they are. r²SCAN+rVV10 in our DFT code (PAW, 480 eV, dipole correction) relaxed up to 6 Å on each side of the interface, and the same atoms of each slab alone, for up to three pairs of endings. The values are those of the pair with the highest work of separation less the cost of its two cuts, which is the potential's less what the bare slabs gain in DFT. Band edges are those of the unstrained bulk crystals in HSE06, plus any spin–orbit shift from r²SCAN in VASP, lined up by the atoms' potentials in each slab's middle, and followed to the interface along any field there.", "check_against_measurements": {"summary": "The valence offsets were compared with published measurements on 103 pairs, whatever face was measured, and the conduction offsets on 40, many of them derived from measured gaps. They were 0.91 and 0.93 eV off (root mean square). Half of the valence offsets were within 0.38 eV, but 19 missed by over 1 eV, and the worst by 3.9 eV. Sorted afterwards, those with a face that is said to be made neutral by a partly filled plane, or with a warning of a field, did no better than predicting no change, and those with a gap of over 6 eV were about 1.2 eV off. The work and the dipole are unchecked. About a fifth of the library was added after this comparison: most of its magnets, ordered alloys and semimetals, every crystal of over 24 atoms, and those with Pr, Nd or a noble gas.", "properties": {"valence offset": {"bar": "missed, with a mean error in a change of 0.92 eV, against a bar of 0.35 and 1.76 for predicting no change", "least_change_taken_as_resolved": "0.95 eV"}, "conduction offset": {"bar": "missed, with a mean error in a change of 0.70 eV, against a bar of 0.35 and 1.42 for predicting no change", "least_change_taken_as_resolved": "0.95 eV"}}}, "known_limit": "Our DFT code often warns that a k-mesh, which is shifted off Γ, lacks the crystal's symmetry. For 107 bulk crystals with that warning, the HSE06 gaps were within 0.1 eV of VASP's. Its effect on the slabs is untested.", "warnings": ["Nothing tests how far the two crystals would react in time, or whether this interface could be grown. Other faces, endings or oxygen contents can give very different values."], "caution": "Some of these results are doubtful; see the notes after them.", "substrate": {"formula": "Ge", "space_group": "Fd-3m", "lattice_lengths_A": [5.658, 5.658, 5.658], "face": "(100)", "cells_in_the_ending": 1, "outer_planes_before_relaxing": "Ge, Ge at 1.4 Å, Ge at 2.8 Å", "hse06_gap_eV": 0.67, "r2scan_rvv10_gap_without_spin_orbit_coupling_eV": 0.44, "spin_orbit_coupling_included": true, "bare_ionisation_energy_eV": 4.65, "bare_electron_affinity_eV": 3.98}, "film": {"formula": "MgO", "space_group": "Fm-3m", "lattice_lengths_A": [4.185, 4.185, 4.185], "face": "(100)", "cells_in_the_ending": 1, "outer_planes_before_relaxing": "MgO, MgO at 2.1 Å", "on_the_relaxed_bare_face": "each element's outermost atom lies at a depth of 0.0 Å for O and 0.0 Å for Mg", "note": "The lattice lengths are the unstrained crystal's, and the bare levels the strained film's.", "hse06_gap_eV": 6.69, "r2scan_rvv10_gap_without_spin_orbit_coupling_eV": 5.78, "spin_orbit_coupling_included": false, "bare_ionisation_energy_eV": 6.09, "bare_electron_affinity_eV": -0.6}, "fit": "2 cells of MgO(100) on 1 of Ge(100), with [010] along [011], in 16.0 Å² and 54 atoms; the film is strained by −4.4% and −4.4% in the plane and +2.8% along its normal", "values": {"valence_offset_eV": -1.67, "conduction_offset_eV": 4.35, "work_of_separation_J_per_m2": 0.38, "shortest_distance_across_A": 3.11, "interface_dipole_eV": -0.23, "alignment": "straddling (type I), with the lower conduction edge in Ge and the higher valence edge in Ge"}, "standard_errors": {}, "definitions": {"valence_offset_eV": "The film's valence edge less the substrate's.", "conduction_offset_eV": "The film's conduction edge less the substrate's.", "work_of_separation_J_per_m2": "The energy to part the interface into two relaxed slabs, with the film still strained.", "shortest_distance_across_A": "The shortest distance between an atom of the substrate and one of the film.", "interface_dipole_eV": "How far joining raises the film's levels against the substrate's, from where a common vacuum level puts them."}, "search": ["the learned potential PET-MAD, with D3's dispersion, relaxed 32 placings, and has a work of separation of 0.72 J/m² for this one", "Ge ends, before relaxing and in one cell of its face, in Ge, Ge at 1.4 Å, Ge at 2.8 Å", "MgO ends, before relaxing and in one cell of its face, in MgO, MgO at 2.1 Å", "the far face of Ge, away from the interface, is capped with hydrogen, which the count of atoms includes"], "other_endings": [], "bonding": "shortest distance across 3.11 Å (Mg–Ge, the film's atom first); contacts within 1.17 times their covalent radii and 0.7 Å of both atoms' shortest: none", "structure": {"cell_A": [[4.001, 0.0, 0.0], [0.0, 4.001, 0.0], [0.0, 0.0, 56.0]], "symbols": "Ge Ge Ge Ge Ge Ge Ge Ge Ge Ge Ge Ge Ge Ge Ge Ge H H Mg O Mg O Mg O Mg O Mg O Mg O Mg O Mg O Mg O Mg O Mg O Mg O Mg O Mg O Mg O Mg O Mg O Mg O", "substrate_atoms": 18, "positions_from_the_learned_potential_A": [[0.01, 2.01, 7.67], [0.0, 0.01, 9.05], [2.0, 0.0, 10.46], [2.0, 2.0, 11.88], [-0.0, 2.0, 13.3], [-0.0, 4.0, 14.71], [2.0, 4.0, 16.13], [2.0, 2.0, 17.54], [0.0, 2.0, 18.96], [0.0, 0.0, 20.37], [2.0, -0.0, 21.79], [2.0, 2.0, 23.2], [4.0, 2.0, 24.62], [3.98, 4.0, 26.05], [1.97, 3.99, 27.5], [2.18, 1.99, 28.92], [1.19, 2.02, 6.73], [2.81, 2.01, 6.74], [0.48, 3.99, 49.26], [0.48, 1.99, 49.27], [0.48, 2.0, 47.12], [0.48, 4.0, 47.1], [0.48, 4.0, 44.97], [0.48, 2.0, 44.95], [0.48, 2.0, 42.82], [2.48, 2.0, 42.82], [0.48, 4.0, 40.67], [0.48, 2.0, 40.67], [0.48, 2.0, 38.51], [2.48, 2.0, 38.51], [0.48, 4.0, 36.34], [0.48, 2.0, 36.4], [0.48, 2.0, 34.17], [0.48, 4.0, 34.24], [0.48, 4.0, 32.07], [0.47, 2.0, 32.08], [2.48, 1.99, 49.26], [2.48, 3.99, 49.27], [2.48, 4.0, 47.12], [2.48, 2.0, 47.1], [2.48, 2.0, 44.97], [2.48, 4.0, 44.95], [2.48, 4.0, 42.82], [0.48, 4.0, 42.82], [2.48, 2.0, 40.67], [2.48, 4.0, 40.67], [2.48, 4.0, 38.51], [0.48, 4.0, 38.51], [2.48, 2.0, 36.34], [2.48, 4.0, 36.4], [2.48, 4.0, 34.17], [2.48, 2.0, 34.26], [2.47, 2.0, 31.89], [2.48, 4.0, 32.07]], "relaxed_positions_A": [[0.01, 2.01, 7.67], [0.0, 0.01, 9.05], [2.0, 0.0, 10.46], [2.0, 2.0, 11.88], [0.0, 2.0, 13.3], [0.0, 4.0, 14.71], [2.0, 4.0, 16.13], [2.0, 2.0, 17.54], [0.0, 2.0, 18.96], [0.0, 0.0, 20.37], [2.0, 0.0, 21.79], [2.0, 2.0, 23.2], [3.99, 2.0, 24.64], [3.93, 4.0, 26.08], [1.91, 3.99, 27.53], [2.43, 1.99, 28.87], [1.19, 2.02, 6.73], [2.81, 2.01, 6.74], [0.52, 3.99, 49.24], [0.52, 1.99, 49.25], [0.52, 1.99, 47.1], [0.52, 3.99, 47.08], [0.52, 4.0, 44.95], [0.52, 2.0, 44.93], [0.52, 2.0, 42.79], [2.52, 2.0, 42.79], [0.52, 4.0, 40.64], [0.52, 2.0, 40.64], [0.52, 2.0, 38.49], [2.52, 2.0, 38.49], [0.52, 4.0, 36.33], [0.52, 2.0, 36.33], [0.53, 2.0, 34.16], [0.53, 4.0, 34.16], [0.53, 4.0, 32.01], [0.54, 2.0, 31.98], [2.52, 1.99, 49.24], [2.52, 3.99, 49.25], [2.52, 3.99, 47.1], [2.52, 1.99, 47.08], [2.52, 2.0, 44.95], [2.52, 4.0, 44.93], [2.52, 4.0, 42.79], [0.52, 4.0, 42.79], [2.52, 2.0, 40.64], [2.52, 4.0, 40.64], [2.52, 4.0, 38.49], [0.52, 4.0, 38.49], [2.52, 2.0, 36.33], [2.52, 4.0, 36.33], [2.53, 4.0, 34.16], [2.53, 2.0, 34.16], [2.54, 2.0, 31.98], [2.53, 4.0, 31.98]], "largest_force_eV_per_A": 0.032}, "notes_on_the_results": {"warnings": ["Alone, the slab of Ge has states deep in its gap, as a face that isn't fully reconstructed does. Its bare levels, the dipole and the work may therefore be far from a real surface's, and so may the line-up where the crystals hardly bond.", "The joined cell has next to no gap in r²SCAN, so the offsets depend on how the states there are filled."]}, "run_times": ["structure search with the learned potential PET-MAD and D3 (54 atoms): 104 s on 16 vCPUs (AMD EPYC).", "r²SCAN+rVV10 potentials and edges of a bulk crystal in our DFT code, 2 runs (2 atoms): 3 to 6 s each on 16 vCPUs (AMD EPYC, Intel Xeon).", "HSE06 band edges of a bulk crystal in our DFT code, 2 runs (2 atoms): 4 s each on 16 vCPUs (AMD EPYC).", "r²SCAN+rVV10 relaxation of a slab in our DFT code, 3 runs (18 to 54 atoms): 27 to 76 s each on 16 vCPUs (AMD EPYC).", "r²SCAN+rVV10 single point of a slab in our DFT code, 3 runs (18 to 54 atoms): 11 to 65 s each on 16 vCPUs (AMD EPYC)."]}